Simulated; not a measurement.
{"material": "I4/mmm Hf₃Te₂(001) on F-43m ZnTe(110)", "family": "metals on semiconductors and insulators", "design": {"substrate": "ZnTe", "film": "Hf3Te2", "fit": 1}, "method": "One abrupt interface between two stoichiometric slabs in vacuum, at 0 K, with the film strained to the substrate. Indices are on the axes of each space group's standard setting. Each crystal was relaxed beforehand in r²SCAN+rVV10 in VASP. The learned potential PET-MAD ranked its faces and endings, and with D3 chose the arrangement, and but for magnetic metals and some other magnets set the film's thinning and inner displacements and each slab's far face, which DFT holds as they are. r²SCAN+rVV10 in our DFT code (PAW, 480 eV, dipole correction) relaxed up to 6 Å on each side of the interface, and the same atoms of each slab alone, for up to three pairs of endings. The values are those of the pair with the highest work of separation less the cost of its two cuts, which is the potential's less what the bare slabs gain in DFT. Band edges are those of the unstrained bulk crystals in HSE06, plus any spin–orbit shift from r²SCAN in VASP, lined up by the atoms' potentials in each slab's middle, and followed to the interface along any field there.", "check_against_measurements": {"summary": "The barriers were compared with published measurements on 249 pairs, whatever face was measured and with a pair's two barriers related by its measured gap, and were 0.45 eV off for electrons and 0.53 for holes (root mean square), with the largest misses on wide gaps. Their differences between two substrates under one metal beat predicting none, though for electrons only narrowly without the gaps of over 5 eV, but those between two metals on one substrate didn't: they were 0.44 eV off against 0.38, though 70% of those measured at 0.2 eV or more had the right sign. The works were compared with those of 62 pairs, mostly from liquid drops on ceramics or glass and then raised by 28% (the median by which the solid metals' calculated surface energies exceed their liquids' measured surface tensions), and were 0.76 J/m² too high on average, most of all on nitrides, SiC and diamond, and their differences were worse than predicting none (1.04 against 0.54 J/m²). The dipole is unchecked. Where two metals' barriers were calculated to differ by 0.65 eV or more, the measured difference was typically a third of that, so a ranking of metals is the calculation's, and may not hold in real contacts. The 25 electron barriers that were calculated at 0.6 eV or less, with 1.5 eV or more for holes, were 0.5 eV too low on average. About a fifth of the library was added after this comparison: most of its magnets, ordered alloys and semimetals, every crystal of over 24 atoms, and those with Pr, Nd or a noble gas. Eleven electron barriers with those metals, seven of them Cr's, were then 0.77 eV off, or 0.43 without Cr on BN, which was 2.2 eV too low. Three more were stopped unfinished.", "properties": {"electron barrier": {"bar": "missed, with an error in a change of substrate of 0.63 eV, against a bar of 0.40 and 1.31 for predicting no change", "least_change_taken_as_resolved": "0.65 eV"}, "hole barrier": {"bar": "missed, with an error in a change of substrate of 0.80 eV, against a bar of 0.40 and 1.71 for predicting no change", "least_change_taken_as_resolved": "0.8 eV"}}, "failed": {"a barrier's change between two metals on one substrate": "an error of 0.44 eV, against a bar of 0.40 and 0.38 for predicting no change", "work of separation": "an error in a change of 1.04 J/m², against a bar of 0.45 and 0.54 for predicting no change"}}, "warnings": ["Nothing tests how far the two crystals would react in time, or whether this interface could be grown. Other faces, endings or oxygen contents can give very different values."], "caution": "Some of these results are doubtful; see the notes after them.", "substrate": {"formula": "ZnTe", "space_group": "F-43m", "lattice_lengths_A": [6.085, 6.085, 6.085], "face": "(110)", "cells_in_the_ending": 1, "outer_planes_before_relaxing": "ZnTe, ZnTe at 2.2 Å", "on_the_relaxed_bare_face": "each element's outermost atom lies at a depth of 0.0 Å for Te and 0.7 Å for Zn", "hse06_gap_eV": 2.03, "r2scan_rvv10_gap_without_spin_orbit_coupling_eV": 1.83, "spin_orbit_coupling_included": true, "bare_ionisation_energy_eV": 5.37, "bare_electron_affinity_eV": 3.34}, "film": {"formula": "Hf3Te2", "space_group": "I4/mmm", "lattice_lengths_A": [3.68, 3.68, 18.276], "face": "(001)", "cells_in_the_ending": 1, "outer_planes_before_relaxing": "Te, Hf at 1.3 Å", "on_the_relaxed_bare_face": "each element's outermost atom lies at a depth of 0.0 Å for Te and 1.4 Å for Hf", "note": "The lattice lengths are the unstrained crystal's, and the bare levels the strained film's.", "bare_work_function_eV": 4.03}, "fit": "6 cells of Hf₃Te₂(001) on 3 of ZnTe(110), with [010] along [1-1-2], in 78.6 Å² and 114 atoms; the film is strained by +1.3% and −4.5% in the plane and +1.2% along its normal", "values": {"electron_barrier_eV": 0.77, "hole_barrier_eV": 1.26, "work_of_separation_J_per_m2": 0.24, "shortest_distance_across_A": 3.83, "interface_dipole_eV": -0.08}, "standard_errors": {}, "definitions": {"electron_barrier_eV": "The substrate's conduction edge less the Fermi level.", "hole_barrier_eV": "The Fermi level less the substrate's valence edge.", "work_of_separation_J_per_m2": "The energy to part the interface into two relaxed slabs, with the film still strained.", "shortest_distance_across_A": "The shortest distance between an atom of the substrate and one of the film.", "interface_dipole_eV": "How far joining raises the film's levels against the substrate's, from where a common vacuum level puts them."}, "search": ["the learned potential PET-MAD, with D3's dispersion, relaxed 32 placings, and has a work of separation of 0.25 J/m² for this one", "ZnTe ends, before relaxing and in one cell of its face, in ZnTe, ZnTe at 2.2 Å", "Hf₃Te₂ ends, before relaxing and in one cell of its face, in Te, Hf at 1.3 Å"], "other_endings": [], "bonding": "shortest distance across 3.83 Å (Te–Te, the film's atom first); contacts within 1.17 times their covalent radii and 0.7 Å of both atoms' shortest: none", "structure": {"cell_A": [[4.303, 6.085, 0.0], [-8.606, 6.085, 0.0], [0.0, 0.0, 50.4]], "symbols": "Zn Te Zn Te Zn Te Zn Te Zn Te Zn Te Zn Te Zn Te Zn Te Zn Te Zn Te Zn Te Zn Te Zn Te Zn Te Zn Te Zn Te Zn Te Zn Te Zn Te Zn Te Zn Te Zn Te Zn Te Zn Te Zn Te Zn Te Te Hf Hf Hf Te Te Hf Hf Hf Te Te Hf Hf Hf Te Te Hf Hf Hf Te Te Hf Hf Hf Te Te Hf Hf Hf Te Te Hf Hf Hf Te Te Hf Hf Hf Te Te Hf Hf Hf Te Te Hf Hf Hf Te Te Hf Hf Hf Te Te Hf Hf Hf Te", "substrate_atoms": 54, "positions_from_the_learned_potential_A": [[-4.31, 5.62, 7.83], [-2.15, 10.49, 7.1], [-2.15, 9.14, 9.36], [-4.31, 7.61, 9.46], [-4.3, 12.16, 11.61], [-2.15, 10.63, 11.57], [-2.15, 9.13, 13.73], [-4.3, 7.61, 13.73], [-4.3, 6.09, 15.88], [-2.15, 10.65, 15.88], [-2.15, 9.13, 18.04], [-4.3, 7.61, 18.04], [-4.3, 6.07, 20.15], [-2.16, 10.64, 20.2], [-2.16, 9.15, 22.39], [-4.31, 7.61, 22.31], [-4.32, 5.65, 23.98], [-2.17, 10.49, 24.65], [-4.31, 11.7, 7.83], [2.15, 4.4, 7.1], [2.15, 3.06, 9.36], [-0.0, 1.53, 9.46], [0.0, 6.07, 11.61], [2.15, 4.55, 11.57], [-6.45, 9.13, 13.73], [-0.0, 1.52, 13.73], [0.0, 0.0, 15.88], [2.15, 4.56, 15.88], [2.15, 3.04, 18.04], [-0.0, 1.52, 18.04], [4.3, 6.08, 20.16], [2.15, 4.56, 20.19], [2.15, 3.05, 22.36], [-0.0, 1.54, 22.32], [-4.3, 11.74, 23.97], [2.14, 4.42, 24.6], [-0.01, 5.62, 7.83], [-2.15, 4.4, 7.1], [-2.15, 3.06, 9.36], [-0.0, 7.61, 9.46], [-4.3, 6.07, 11.61], [-2.15, 4.55, 11.57], [-2.15, 3.04, 13.73], [0.0, 7.61, 13.73], [-0.0, 6.09, 15.88], [-2.15, 4.56, 15.88], [-2.15, 3.04, 18.04], [-0.0, 7.61, 18.04], [0.0, 6.08, 20.16], [-2.15, 4.55, 20.2], [-2.15, 3.08, 22.41], [-0.0, 7.64, 22.3], [-0.01, 5.68, 23.96], [-2.15, 4.45, 24.66], [0.95, 2.77, 43.3], [-1.56, 2.26, 41.96], [0.95, 2.77, 40.26], [-1.56, 2.27, 38.54], [0.95, 2.77, 37.2], [-1.56, 2.26, 34.1], [0.95, 2.77, 32.76], [-1.55, 2.25, 31.05], [0.95, 2.78, 29.33], [-5.14, 9.36, 28.0], [-4.79, 6.83, 43.3], [-7.3, 6.32, 41.96], [-4.78, 6.83, 40.26], [-7.29, 6.32, 38.54], [-4.79, 6.83, 37.2], [-7.3, 6.32, 34.1], [-4.79, 6.83, 32.76], [-7.3, 6.32, 31.04], [-4.79, 6.83, 29.33], [-2.28, 7.33, 27.98], [-1.92, 4.8, 43.3], [-4.43, 4.29, 41.96], [-1.92, 4.8, 40.26], [-4.43, 4.29, 38.54], [-1.92, 4.8, 37.2], [-4.43, 4.29, 34.1], [-1.92, 4.8, 32.76], [-4.43, 4.29, 31.05], [-1.92, 4.8, 29.35], [0.58, 5.31, 28.0], [3.1, 5.81, 43.3], [0.59, 5.31, 41.96], [3.11, 5.81, 40.26], [0.59, 5.31, 38.54], [3.1, 5.81, 37.2], [0.59, 5.31, 34.1], [3.1, 5.82, 32.76], [0.6, 5.31, 31.05], [3.1, 5.81, 29.33], [-7.3, 6.33, 27.99], [-2.63, 9.87, 43.3], [-5.14, 9.36, 41.96], [-2.63, 9.87, 40.26], [-5.14, 9.37, 38.54], [-2.63, 9.87, 37.2], [-5.15, 9.36, 34.1], [-2.63, 9.87, 32.76], [-5.14, 9.36, 31.05], [-2.64, 9.87, 29.33], [-4.42, 4.29, 28.01], [0.24, 7.84, 43.3], [-2.28, 7.33, 41.96], [0.24, 7.84, 40.26], [-2.27, 7.34, 38.54], [0.23, 7.84, 37.2], [-2.28, 7.33, 34.1], [0.23, 7.84, 32.76], [-2.27, 7.34, 31.04], [0.23, 7.84, 29.33], [-1.56, 2.26, 27.99]], "relaxed_positions_A": [[-4.31, 5.62, 7.83], [-2.15, 10.49, 7.1], [-2.15, 9.14, 9.36], [-4.31, 7.61, 9.46], [-4.3, 12.16, 11.61], [-2.15, 10.63, 11.57], [-2.15, 9.13, 13.73], [-4.3, 7.61, 13.73], [-4.3, 6.09, 15.88], [-2.15, 10.65, 15.88], [-2.15, 9.13, 18.04], [-4.3, 7.61, 18.04], [-4.3, 6.07, 20.16], [-2.16, 10.64, 20.2], [-2.16, 9.15, 22.4], [-4.31, 7.61, 22.31], [-4.33, 5.65, 23.98], [-2.17, 10.48, 24.65], [-4.31, 11.7, 7.83], [2.15, 4.4, 7.1], [2.15, 3.06, 9.36], [-0.0, 1.53, 9.46], [0.0, 6.07, 11.61], [2.15, 4.55, 11.57], [-6.45, 9.13, 13.73], [0.0, 1.52, 13.73], [0.0, 0.0, 15.88], [2.15, 4.56, 15.88], [2.15, 3.04, 18.04], [0.0, 1.52, 18.04], [4.3, 6.08, 20.17], [2.15, 4.55, 20.19], [2.15, 3.07, 22.37], [-0.01, 1.54, 22.31], [-4.3, 11.74, 23.96], [2.13, 4.42, 24.6], [-0.01, 5.62, 7.83], [-2.15, 4.4, 7.1], [-2.15, 3.06, 9.36], [-0.0, 7.61, 9.46], [-4.3, 6.07, 11.61], [-2.15, 4.55, 11.57], [-2.15, 3.04, 13.73], [0.0, 7.61, 13.73], [0.0, 6.09, 15.88], [-2.15, 4.56, 15.88], [-2.15, 3.04, 18.04], [0.0, 7.61, 18.04], [-0.0, 6.08, 20.17], [-2.15, 4.55, 20.2], [-2.15, 3.09, 22.43], [0.0, 7.64, 22.3], [-0.01, 5.68, 23.95], [-2.16, 4.45, 24.67], [0.96, 2.76, 43.35], [-1.56, 2.26, 42.01], [0.96, 2.77, 40.31], [-1.55, 2.26, 38.59], [0.95, 2.77, 37.25], [-1.56, 2.26, 34.15], [0.95, 2.77, 32.81], [-1.57, 2.26, 31.07], [0.95, 2.77, 29.35], [-5.14, 9.36, 28.01], [-4.78, 6.82, 43.35], [-7.29, 6.31, 42.01], [-4.78, 6.82, 40.31], [-7.29, 6.32, 38.59], [-4.78, 6.82, 37.25], [-7.29, 6.32, 34.15], [-4.78, 6.82, 32.81], [-7.29, 6.32, 31.07], [-4.78, 6.82, 29.34], [-2.27, 7.33, 27.98], [-1.91, 4.79, 43.35], [-4.42, 4.29, 42.01], [-1.91, 4.8, 40.31], [-4.42, 4.29, 38.59], [-1.91, 4.79, 37.25], [-4.43, 4.29, 34.15], [-1.91, 4.8, 32.81], [-4.42, 4.29, 31.07], [-1.91, 4.8, 29.34], [0.6, 5.3, 28.0], [3.11, 5.81, 43.35], [0.6, 5.3, 42.01], [3.11, 5.81, 40.31], [0.6, 5.3, 38.59], [3.11, 5.81, 37.25], [0.59, 5.3, 34.15], [3.11, 5.81, 32.81], [0.59, 5.31, 31.07], [3.11, 5.81, 29.36], [-7.3, 6.32, 28.0], [-2.63, 9.86, 43.35], [-5.14, 9.36, 42.01], [-2.63, 9.87, 40.31], [-5.14, 9.36, 38.59], [-2.63, 9.87, 37.25], [-5.14, 9.36, 34.15], [-2.63, 9.87, 32.81], [-5.14, 9.35, 31.07], [-2.63, 9.87, 29.35], [-4.42, 4.29, 28.0], [0.24, 7.83, 43.35], [-2.27, 7.33, 42.01], [0.24, 7.84, 40.31], [-2.27, 7.33, 38.59], [0.24, 7.84, 37.25], [-2.27, 7.33, 34.15], [0.24, 7.84, 32.81], [-2.27, 7.33, 31.06], [0.23, 7.84, 29.34], [-1.55, 2.25, 28.0]], "largest_force_eV_per_A": 0.062}, "notes_on_the_results": {"known_limit": "Against measurements of liquid metals on crystals with a gap, this method's works of separation did worse than predicting no change. They are those of ideal, clean faces, and can be many times the measured ones, above all on diamond, SiC and nitrides. Our DFT code often warns that a k-mesh, which is shifted off Γ, lacks the crystal's symmetry. For 107 bulk crystals with that warning, the HSE06 gaps were within 0.1 eV of VASP's. Its effect on the slabs is untested. "}, "run_times": ["structure search with the learned potential PET-MAD and D3 (114 atoms): 175 s on 16 vCPUs (AMD EPYC).", "r²SCAN+rVV10 potentials and edges of a bulk crystal in our DFT code (2 atoms): 4 s on 16 vCPUs (AMD EPYC).", "HSE06 band edges of a bulk crystal in our DFT code (2 atoms): 26 s on 16 vCPUs (Intel Xeon).", "r²SCAN+rVV10 relaxation of a slab in our DFT code, 3 runs (54 to 114 atoms): 29 to 264 s each on 16 vCPUs (AMD EPYC).", "r²SCAN+rVV10 single point of a slab in our DFT code, 3 runs (54 to 114 atoms): 72 to 717 s each on 16 vCPUs (AMD EPYC, Intel Xeon)."]}